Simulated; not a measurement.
{"formula": "Fe6AlSi5", "space_group": "Immm", "property": "magnetic ground state among collinear orders", "method": {"name": "r²SCAN", "program": "dft", "known_error": "On metals of V to Ni other than oxides and halides in our tests, it told rightly whether a magnet has a net moment or is an antiferromagnet in 82 of 96, made strong magnets' net moments 14% too large on average, and gave moments to 13 of 22 that have no magnetic order. Its competing phases and elements may have used one too. Put on one zero, their energies agreed within 0.13 meV per atom in nine of ten, but about one magnetic run in fifty ended in another state."}, "values": {"magnetic_order": "none", "kind_of_order_is_decided_in_this_method": true, "net_moment_μB_per_formula_unit": 0.0}, "structure": {"cell": {"a": 3.873, "b": 5.481, "c": 11.617}, "sites": [["Fe", "4g", 0, 0.2584, 0], ["Fe", "8l", 0, 0.2457, 0.3302], ["Al", "2b", 0, 0.5, 0.5], ["Si", "2c", 0.5, 0.5, 0], ["Si", "4i", 0, 0, 0.1636], ["Si", "4j", 0.5, 0, 0.3326]], "relaxed_in": "r²SCAN", "starting_structure": "a guess, made by putting other elements into another crystal's structure, and relaxing or resizing it with learned potentials"}, "ground_state": {"method": "r²SCAN", "program": "dft", "energy_above_hull_meV_per_atom": 0}, "notes_on_the_results": {"notes": ["No lower state came from starting with parallel or opposed spins."]}}